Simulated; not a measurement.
{"property": "how strain changes a point defect's energies", "host": "3C-SiC", "formula": "SiC", "defect": "O on a site of C paired with O on a site of C", "symbol": "O_C–O_C", "method": "Plane-wave PAW DFT, in a supercell of 256 sites with one k-point away from Γ, Gaussian smearing of 0.01 eV and no symmetry, at 0 K and without vibrations, dispersion or spin–orbit coupling. Each charge starts from its own lowest site, structure and spin, which a search of many sites, rebonded shapes and random moves had found in r²SCAN and HSE06, without strain and with an older build. HSE06 relaxed the atoms to 0.005 eV/Å without strain, and to 0.01 at each strain of the series. DD-r²SCAN and r²SCAN each moved the atoms again, without strain. Each method has its own lattice and elastic constants, and its cutoff's middle is 510 eV in HSE06, 570 eV in DD-r²SCAN and 570 eV in r²SCAN. DD-r²SCAN is a dielectric-dependent global hybrid on r²SCAN, whose 15.3% of exact exchange is the inverse of r²SCAN's optical permittivity. G₀W₀ gives only the slope of the host's gap, on r²SCAN's orbitals and lattice and among 6×6×6 k-points. Each relaxed cell was searched for lower electronic states. A strained one starts from the unstrained structure and magnetic order, so another form may come lower under strain. Dipoles come from the stress less the perfect supercell's, averaged over the defect's own symmetry. Charged formation energies have Kumagai and Oba's correction, with r²SCAN's static permittivity and its slope in the strain. Their dipoles take the band edge's own slope, in place of the program's estimated offset.", "known_error": "Against measurements, and as a share of their mean size, HSE06 missed the volumes of 12 dopants in Si, Ge, GaAs and diamond by 20% on average, the pressure shifts of 16 levels in Si, Ge, GaAs and InP by 19%, and the traceless dipoles of 6 defects in Si and diamond by 26%, with every clear sign right. Most of those levels' shifts are largely the band's own. No other host was checked, and so no oxide or nitride.", "definitions": "Strain and stress are positive in tension. The conventional cell's a lies along x and its b in the plane of x and y, and tensors are listed as xx, yy, zz, yz, xz and xy. The elastic dipole is minus the formation energy's slope in the strain, with the atoms' chemical potentials fixed. The relaxation volume is that energy's slope in the pressure, where 1 Å³ is 6.24 meV/GPa. It's the crystal's change of volume at a fixed number of sites. An atom's listed neighbours are only its nearest, and may leave out bonds that are over about a tenth longer. A charged defect's values depend on where its electrons go, and have the Fermi level tied to the valence band's top unless they name the conduction band. Where a strain splits either edge, dipoles and slopes take its mean, while the series takes the highest valence state and the lowest conduction one. Under biaxial strain the crystal is a film on the named plane with a free face, and under uniaxial stress a bar along the named direction with free sides, both by linear elasticity. Slopes are for the printed orientation under each equivalent plane or direction. The series takes at each sign the one that lowers the energy most, as if the defect could turn. Each charge is oriented and turned by itself, so the difference of two charges' printed slopes needn't be a level's.", "notes": ["At the charge +4: In the search this pair lay above its separated parts at every Fermi level, so it isn't bound, and would last only while they can't move."], "host_crystal": {"space_group": "F-43m", "a_b_c_Å": {"HSE06": [4.349, 4.349, 4.349], "DD-r²SCAN": [4.344, 4.344, 4.344], "r²SCAN": [4.357, 4.357, 4.357]}, "volume_per_atom_Å3": {"HSE06": 10.28, "DD-r²SCAN": 10.25, "r²SCAN": 10.34}, "bulk_modulus_GPa": {"HSE06": 232, "DD-r²SCAN": 235, "r²SCAN": 226}, "elastic_constants_in_HSE06_GPa": {"C11": 416, "C12": 140, "C44": 259}, "band_gap_eV": {"HSE06": 2.22, "DD-r²SCAN": 2.6, "r²SCAN": 1.72}, "gap_under_pressure_meV_per_GPa": {"HSE06": -2.6, "DD-r²SCAN": -1.9, "r²SCAN": -2.8, "G₀W₀": -0.7}, "dipole_to_add_per_unit_charge_for_the_conduction_band_in_HSE06_eV": [-0.6, -0.6, -0.6, 0.0, 0.0, 0.0]}, "states": [{"charge": 4, "net_spin_μB": 0, "structure_in_HSE06": {"point_group_within_0.04_Å": "mm2", "in_words": "One O has 1 Si at 1.81 Å and 2 Si at 1.98 Å, and lies 0.17 Å from a site of C, which in the perfect crystal has 4 neighbours at a mean 1.88 Å. One O has 1 Si at 1.81 Å and 2 Si at 1.98 Å, and lies 0.16 Å from a site of C, which in the perfect crystal has 4 neighbours at a mean 1.88 Å.", "nearest_atoms_Å": ["O -0.98 0.00 0.98", "O 0.98 0.00 -0.98", "Si 0.00 1.17 0.00", "Si -2.24 -1.10 -0.07", "Si 0.07 -1.10 2.24", "Si 2.24 -1.10 0.07", "Si -0.07 -1.10 -2.24"]}, "Bader_charges_and_volumes_in_HSE06": "O -1.68 e and 13.0 Å³; O -1.68 e and 13.0 Å³; the perfect host's C -2.86 e and 16.3 Å³; the perfect host's Si +2.86 e and 4.3 Å³", "elastic_dipole_eV": {"HSE06": [-0.6, -2.1, -0.6, 0.0, -2.6, 0.0], "DD-r²SCAN": [-0.8, -2.4, -0.8, 0.0, -2.8, 0.0], "r²SCAN": [0.3, -1.2, 0.3, 0.0, -2.5, 0.0]}, "relaxation_volume_Å3": {"HSE06": -0.7, "DD-r²SCAN": -0.9, "r²SCAN": -0.1}, "relaxation_volume_with_the_Fermi_level_at_the_conduction_band_Å3": {"HSE06": -2.4, "DD-r²SCAN": -2.1, "r²SCAN": -1.9}, "slopes_of_the_formation_energy": {"meV_per_%_of_biaxial_strain": {"(0 0 1), (1 0 0)": {"HSE06": 23, "DD-r²SCAN": 27, "r²SCAN": 11}, "(0 1 0)": {"HSE06": -3, "DD-r²SCAN": 1, "r²SCAN": -14}}, "meV_per_%_of_strain_under_uniaxial_stress": {"[1 1 0], [1 -1 0], [0 1 1], [0 1 -1]": {"HSE06": 12, "DD-r²SCAN": 14, "r²SCAN": 6}, "[1 0 -1]": {"HSE06": -26, "DD-r²SCAN": -26, "r²SCAN": -31}, "[1 0 1]": {"HSE06": 24, "DD-r²SCAN": 27, "r²SCAN": 16}}}}, {"charge": 2, "net_spin_μB": 0, "structure_in_HSE06": {"point_group_within_0.04_Å": "m", "in_words": "One O has 3 Si at 1.85 to 1.87 Å, and lies 0.29 Å from a site of C, which in the perfect crystal has 4 neighbours at a mean 1.88 Å. One O has 3 Si at 1.80 to 1.81 Å, and lies 0.61 Å from a site of C, which in the perfect crystal has 4 neighbours at a mean 1.88 Å. The host's other largest moves are Si by 0.79 Å and Si by 0.31 Å.", "nearest_atoms_Å": ["O -1.01 -0.12 1.01", "O 1.01 0.12 -1.01", "Si -2.39 -0.90 0.15", "Si -0.15 -0.90 2.39", "Si -0.75 1.65 0.75", "Si 2.01 -0.84 0.22", "Si -0.22 -0.84 -2.01", "Si 1.98 1.39 -1.98", "Si -2.43 1.70 2.43"]}, "Bader_charges_and_volumes_in_HSE06": "O -1.70 e and 13.2 Å³; O -1.74 e and 12.3 Å³", "elastic_dipole_eV": {"HSE06": [-1.9, 8.6, -1.9, 15.4, -3.6, -15.4], "DD-r²SCAN": [-2.3, 8.7, -2.3, 15.8, -3.7, -15.8], "r²SCAN": [-1.6, 9.1, -1.6, 15.2, -3.4, -15.2]}, "relaxation_volume_Å3": {"HSE06": 1.1, "DD-r²SCAN": 0.9, "r²SCAN": 1.4}, "relaxation_volume_with_the_Fermi_level_at_the_conduction_band_Å3": {"HSE06": 0.3, "DD-r²SCAN": 0.3, "r²SCAN": 0.5}, "slopes_of_the_formation_energy": {"meV_per_%_of_biaxial_strain": {"(0 0 1), (1 0 0)": {"HSE06": -80, "DD-r²SCAN": -79, "r²SCAN": -85}, "(0 1 0)": {"HSE06": 97, "DD-r²SCAN": 102, "r²SCAN": 91}}, "meV_per_%_of_strain_under_uniaxial_stress": {"[1 1 0], [0 1 -1]": {"HSE06": 102, "DD-r²SCAN": 107, "r²SCAN": 98}, "[1 -1 0], [0 1 1]": {"HSE06": -187, "DD-r²SCAN": -191, "r²SCAN": -188}, "[1 0 -1]": {"HSE06": 17, "DD-r²SCAN": 20, "r²SCAN": 16}, "[1 0 1]": {"HSE06": 85, "DD-r²SCAN": 89, "r²SCAN": 80}}}}], "levels": [{"transition": "(+4/+2)", "above_the_valence_band_eV": {"HSE06": 0.7, "DD-r²SCAN": 0.83, "r²SCAN": 0.32}, "growth_of_its_distance_from_the_valence_band_meV_per_GPa": {"HSE06": 6, "DD-r²SCAN": 6, "r²SCAN": 5}, "growth_of_its_distance_from_the_conduction_band_meV_per_GPa": {"HSE06": -8, "DD-r²SCAN": -8, "r²SCAN": -8}}], "agreement_of_the_methods": "Each of the defect's volumes and slopes has 3 methods. Of the 16 that aren't close to zero, they differ on the sign of 1 (the biaxial slope for the charge +4 on (0 1 0)), and their range is a median 19% of the largest size. They agree on the order of the charges' volumes.", "series_in_HSE06": {"hydrostatic_pressure": {"volume_change_%": [-1.5, 0.0, 1.5], "pressure_GPa": [3.59, 0.0, -3.37], "band_gap_eV": [2.214, 2.224, 2.232], "charge_+4": {"change_in_formation_energy_meV": [-11, 0, 2], "the_same_at_the_conduction_band_meV": [-49, 0, 35], "mean_distance_from_O_to_its_3_nearest_Si_Å": [1.917, 1.921, 1.926]}, "charge_+2": {"change_in_formation_energy_meV": [24, 0, -28], "the_same_at_the_conduction_band_meV": [5, 0, -11], "mean_distance_from_O_to_its_3_nearest_Si_Å": [1.821, 1.829, 1.839]}, "(+4/+2)_above_the_valence_band_eV": [0.714, 0.697, 0.682]}, "biaxial_strain_on_(0 0 1)_unless_another_is_named": {"strain_%": [-2.0, -1.0, 0.0, 1.0, 2.0], "stress_GPa": [-9.89, -4.78, 0.0, 4.47, 8.65], "volume_change_per_unit_strain": 1.33, "band_gap_eV": [2.02, 2.123, 2.224, 2.052, 1.89], "rise_of_the_valence_top_beyond_its_mean_slope_meV": [89, 42, 0, 77, 153], "what_spin–orbit_coupling_would_add_to_that_rise_meV": [0, 0, 0, -4, -4], "charge_+4": {"plane": ["(0 0 1)", "(0 0 1)", null, "(0 1 0)", "(0 1 0)"], "change_in_formation_energy_meV": [266, 138, 0, 284, 534], "the_same_at_the_conduction_band_meV": [-548, -265, 0, -402, -801], "mean_distance_from_O_to_its_3_nearest_Si_Å": [1.913, 1.917, 1.921, 1.926, 1.93]}, "charge_+2": {"plane": ["(0 1 0)", "(0 1 0)", null, "(0 0 1)", "(0 0 1)"], "change_in_formation_energy_meV": [-56, -22, 0, 67, 118], "the_same_at_the_conduction_band_meV": [-464, -224, 0, -277, -549], "mean_distance_from_O_to_its_3_nearest_Si_Å": [1.817, 1.823, 1.829, 1.838, 1.846]}, "(+4/+2)_above_the_valence_band_eV": [0.535, 0.617, 0.697, 0.588, 0.489]}, "uniaxial_stress_along_[1 1 0]_unless_another_is_named": {"strain_%": [-1.0, 0.0, 1.0], "stress_GPa": [-5.02, 0.0, 4.76], "volume_change_per_unit_strain": 0.7, "band_gap_eV": [2.122, 2.224, 2.128], "rise_of_the_valence_top_beyond_its_mean_slope_meV": [70, 0, 40], "what_spin–orbit_coupling_would_add_to_that_rise_meV": [-5, 0, -4], "charge_+4": {"direction": ["[1 0 1]", null, "[1 0 -1]"], "change_in_formation_energy_meV": [249, 0, 116], "the_same_at_the_conduction_band_meV": [-157, 0, -267], "mean_distance_from_O_to_its_3_nearest_Si_Å": [1.906, 1.921, 1.911]}, "charge_+2": {"direction": ["[1 1 0]", null, "[1 -1 0]"], "change_in_formation_energy_meV": [32, 0, -113], "the_same_at_the_conduction_band_meV": [-171, 0, -305], "mean_distance_from_O_to_its_3_nearest_Si_Å": [1.823, 1.829, 1.832]}, "(+4/+2)_above_the_valence_band_eV": [0.588, 0.697, 0.582]}}, "run_times": ["HSE06 relaxation and search for lower states of the perfect supercell, in the DFT code (256 atoms): 37 s on one H200.", "HSE06 relaxation and search for lower states, in the DFT code, 2 runs (256 atoms): 35 to 39 s each on one H200.", "HSE06 relaxations and searches for lower states under strain of the perfect supercell, in the DFT code, 5 runs (256 atoms): 50 to 97 s each on one H200.", "HSE06 relaxations and searches for lower states under strain of the perfect supercell, in the DFT code, 2 runs (256 atoms): 57 to 106 s each on one H100.", "HSE06 relaxations and searches for lower states under strain, in the DFT code, 2 runs (256 atoms): 196 to 215 s each on one H200.", "DD-r²SCAN relaxation and search for lower states of the perfect supercell, in the DFT code (256 atoms): 44 s on one H200.", "DD-r²SCAN relaxation and search for lower states, in the DFT code, 2 runs (256 atoms): 52 s each on one H200.", "r²SCAN relaxation and search for lower states of the perfect supercell, in the DFT code (256 atoms): 160 s on 8 vCPUs (AMD EPYC).", "r²SCAN relaxation and search for lower states, in the DFT code, 2 runs (256 atoms): 259 to 269 s each on 8 vCPUs (AMD EPYC)."]}